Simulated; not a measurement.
{"formula": "BaNi5Ga3", "space_group": "Cmcm", "property": "plasma frequency and Fermi velocity", "method": {"name": "r²SCAN", "program": "The DFT code and BoltzTraP2 26.3.1", "known_error": "In our tests on 28 metals, its plasma frequencies missed the measured ones by 13% in the median and were mostly too high, most of all in the magnets Fe and FeSn, at 1.7 and 2.6 times the measured."}, "notes": ["BoltzTraP2 interpolated the bands from 2294 irreducible k-points. The sums over the Fermi surface are at 300 K, without spin–orbit coupling. The plasma frequency is Drude's, unscreened. All electrons are taken to have one mean free path λ, which isn't calculated. Correlations that make electrons heavier are left out."], "structure": {"cell": {"a": 3.876, "b": 12.306, "c": 11.862}, "sites": [["Ba", "4c", 0, 0.1859, 0.25], ["Ni", "4a", 0, 0, 0], ["Ni", "8f", 0, 0.1877, 0.5605], ["Ni", "8f", 0, 0.4526, 0.1424], ["Ga", "4c", 0, 0.9147, 0.25], ["Ga", "8f", 0, 0.3783, 0.5375]], "relaxed_in": "r²SCAN", "starting_structure": "a guess, made by putting other elements into a known structure and scaling its cell"}, "values": {"plasma_frequency_eV": 2.79, "rms_fermi_velocity_1e5_m_per_s": 3.25, "resistivity_times_mean_free_path_1e-16_ohm_m2": 22.2, "lowest_plasma_frequency_eV": 2.29, "highest_plasma_frequency_eV": 3.3, "resistivity_times_mean_free_path_along_best_axis_1e-16_ohm_m2": 15.6, "resistivity_times_mean_free_path_along_worst_axis_1e-16_ohm_m2": 30.8}, "ground_state": {"method": "r²SCAN", "program": "dft", "energy_above_hull_meV_per_atom": 64, "magnetic_order": "none"}, "notes_on_the_results": {"notes": ["The plasma frequency is 3.30 eV along a, 2.70 along c and 2.29 along b, with a root mean square of 2.79. On their own k-mesh, these sums have 0.44 states per eV and atom at the Fermi level.", "The resistivity times λ is 15.6 × 10⁻¹⁶ Ω m² along a, 25.8 along c and 30.8 along b, with a harmonic mean of 22.2."]}, "run_times": {"this_property": ["r²SCAN single point with band energies, 13 runs (18 atoms, 180 k-points): from 39 s (bands at 66 k-points) to 1.8 min (bands at 320 k-points) on 16 vCPUs (Intel Xeon), summing to 15 min.", "BoltzTraP2, band interpolation and Boltzmann transport, 5 runs (18 atoms, 10 bands): from 4 s (66 irreducible k-points) to 35 s (2,294 irreducible k-points) on 4 vCPUs (AMD EPYC), summing to 61 s.", "Together these used 4.2 vCPU-hours."]}}